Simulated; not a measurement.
{"material": "amorphous Al₅₂Si₄₈ oxynitride with 38% N", "family": "silicate, aluminate and oxynitride glasses", "design": {"Al": 52, "Mg": 0, "Sr": 0, "La": 0, "Y": 0, "Sc": 0, "Ta": 0, "Ti": 0, "nitrogen": 38}, "nominal_atomic_percent": {"Al": 21.12, "Si": 19.5, "O": 36.82, "N": 22.57}, "method": "One small cell of this glass, which a learned potential quenched from the melt. r²SCAN in the DFT code relaxed the atoms without spin, in a cell whose volume the potential had set, and HSE06 was run on the result. A gap lies between a cell's highest filled and lowest empty levels at Γ, so tail and defect states count. The formation energy is from the elements' crystals and O₂ and N₂ molecules, with no correction. The quench is many orders of magnitude faster than any real melt's, and the glass has no hydrogen or pores, so a deposited film may be denser or lighter. This composition may crystallise, unmix or lose nitrogen when it is really melted.", "check_against_measurements": "None of these values has been checked against measurements.", "atoms_in_the_cell": {"Al": 16, "N": 18, "O": 29, "Si": 16}, "shows_crystalline_order": false, "formation_energy_ev_per_atom": -2.207, "r2scan_gap_ev": 3.26, "hse06_gap_ev": 4.168, "relaxation": {"converged": true, "steps": 6, "energy_change_ev": -0.1, "largest_force_left_ev_per_angstrom": 0.027}, "structure_from_the_learned_potential": {"cubic_cell_side_angstrom": 9.813, "positions_angstrom": {"Al": [[7.21, 8.175, 0.334], [6.748, 1.356, 3.164], [4.525, 6.041, 6.364], [2.508, 7.282, 4.22], [0.459, 8.575, 9.447], [1.682, 2.924, 7.363], [3.444, 3.363, 0.061], [9.427, 1.088, 7.844], [2.795, 0.826, 9.101], [0.098, 8.56, 6.166], [3.995, 9.02, 6.356], [8.431, 1.007, 5.234], [3.302, 4.81, 2.419], [6.646, 6.156, 2.691], [3.083, 7.835, 9.166], [5.635, 0.931, 0.618]], "N": [[1.226, 4.765, 7.159], [0.3, 0.453, 5.362], [2.073, 9.16, 0.481], [8.229, 7.749, 5.824], [6.941, 2.007, 1.498], [6.94, 6.172, 0.72], [9.672, 5.949, 1.23], [5.009, 0.777, 3.304], [3.512, 8.234, 2.874], [2.122, 0.9, 3.05], [8.962, 8.419, 0.86], [8.466, 5.675, 8.088], [1.036, 7.938, 3.051], [7.068, 8.25, 8.31], [2.132, 4.171, 1.184], [5.945, 9.035, 1.333], [3.868, 1.688, 0.874], [8.991, 3.801, 0.399]], "O": [[8.24, 7.19, 3.155], [8.766, 1.177, 9.459], [3.865, 7.441, 5.456], [2.537, 5.34, 3.978], [4.336, 7.0, 0.144], [3.374, 6.383, 7.663], [7.838, 0.821, 6.884], [7.867, 2.388, 4.266], [4.108, 4.438, 5.79], [4.85, 4.374, 9.729], [2.023, 2.698, 5.377], [3.648, 3.198, 3.361], [4.907, 5.564, 2.207], [6.183, 6.178, 6.676], [1.36, 7.271, 6.0], [3.466, 9.21, 8.085], [5.652, 9.48, 6.312], [5.942, 0.898, 8.72], [7.208, 4.734, 3.44], [9.779, 3.862, 3.059], [9.472, 2.869, 7.278], [1.338, 1.331, 8.182], [8.804, 4.591, 5.497], [6.026, 7.694, 3.717], [1.402, 7.155, 8.723], [3.182, 2.703, 8.302], [9.788, 9.091, 7.839], [7.609, 9.749, 4.035], [2.943, 0.256, 5.541]], "Si": [[9.344, 4.511, 7.044], [7.465, 6.97, 7.226], [6.583, 9.743, 7.606], [8.453, 5.46, 0.049], [8.451, 3.96, 4.048], [7.534, 8.122, 4.349], [5.247, 5.774, 0.54], [9.546, 7.435, 2.088], [8.203, 2.337, 0.535], [1.775, 6.321, 7.34], [0.463, 4.379, 1.527], [1.778, 0.991, 4.763], [5.056, 8.885, 2.765], [3.028, 3.902, 4.783], [3.655, 1.597, 2.613], [2.13, 9.047, 2.246]]}}, "structure_relaxed_by_dft": {"cubic_cell_side_angstrom": 9.813, "positions_angstrom": {"Al": [[7.216, 8.187, 0.344], [6.746, 1.356, 3.138], [4.519, 6.01, 6.382], [2.522, 7.291, 4.211], [0.462, 8.564, 9.45], [1.674, 2.923, 7.39], [3.473, 3.358, 0.032], [9.414, 1.088, 7.855], [2.784, 0.819, 9.098], [0.094, 8.562, 6.183], [3.985, 8.993, 6.363], [8.42, 1.029, 5.248], [3.311, 4.823, 2.407], [6.659, 6.169, 2.677], [3.086, 7.839, 9.179], [5.638, 0.946, 0.614]], "N": [[1.213, 4.752, 7.196], [0.289, 0.459, 5.366], [2.075, 9.156, 0.481], [8.221, 7.761, 5.836], [6.906, 2.065, 1.493], [6.952, 6.18, 0.72], [9.686, 5.953, 1.247], [5.004, 0.782, 3.304], [3.525, 8.217, 2.852], [2.134, 0.885, 3.037], [8.966, 8.414, 0.859], [8.46, 5.673, 8.082], [1.046, 7.947, 3.056], [7.06, 8.251, 8.321], [2.152, 4.195, 1.16], [5.97, 9.072, 1.354], [3.87, 1.689, 0.874], [8.996, 3.811, 0.393]], "O": [[8.232, 7.208, 3.153], [8.71, 1.204, 9.452], [3.862, 7.403, 5.457], [2.55, 5.315, 3.968], [4.376, 7.024, 0.125], [3.373, 6.355, 7.68], [7.83, 0.808, 6.891], [7.866, 2.402, 4.264], [4.113, 4.402, 5.793], [4.877, 4.378, 9.701], [2.054, 2.664, 5.364], [3.658, 3.202, 3.342], [4.917, 5.578, 2.184], [6.174, 6.181, 6.692], [1.343, 7.271, 6.053], [3.47, 9.208, 8.089], [5.639, 9.452, 6.323], [5.934, 0.899, 8.719], [7.211, 4.74, 3.424], [9.776, 3.859, 3.046], [9.448, 2.865, 7.249], [1.309, 1.359, 8.214], [8.831, 4.61, 5.477], [6.021, 7.715, 3.733], [1.407, 7.141, 8.758], [3.195, 2.68, 8.289], [9.786, 9.097, 7.853], [7.61, 9.766, 4.036], [2.894, 0.161, 5.517]], "Si": [[9.338, 4.5, 7.036], [7.456, 6.982, 7.239], [6.568, 9.734, 7.609], [8.463, 5.471, 0.06], [8.454, 3.975, 4.036], [7.527, 8.139, 4.359], [5.26, 5.781, 0.515], [9.548, 7.441, 2.096], [8.176, 2.364, 0.527], [1.774, 6.314, 7.376], [0.477, 4.38, 1.517], [1.772, 0.96, 4.747], [5.064, 8.896, 2.765], [3.041, 3.879, 4.772], [3.657, 1.595, 2.606], [2.141, 9.037, 2.235]]}}, "run_times": ["a learned potential's quench at 7 K/ps in LAMMPS, 4 melts to a run, 4 runs (399 to 401 atoms): 3,139 to 5,507 s each on 4 vCPUs (AMD EPYC, Intel Xeon).", "a learned potential's quench of 6 small cells in LAMMPS (79 atoms): 270 s on 4 vCPUs (AMD EPYC).", "r²SCAN relaxation, 6 runs (79 to 81 atoms): 10 to 34 s each on 16 vCPUs (AMD EPYC).", "r²SCAN single point, 6 runs (79 to 81 atoms): 4 to 7 s each on 16 vCPUs (AMD EPYC, Intel Xeon).", "HSE06 single point, 6 runs (79 to 81 atoms): 10 to 16 s each on 16 vCPUs (AMD EPYC, Intel Xeon)."]}